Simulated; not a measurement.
{"formula": "Fr2SiTe3", "space_group": "C2/m", "property": "Bader charges", "method": {"name": "r²SCAN+rVV10, with Bader's analysis of the density", "program": "our DFT code", "known_error": "In our tests on over 100 crystals, our DFT code's and VASP's mean charges of an element differed by 0.01 e in the median, and by about 0.3 e at most, in perchlorates, where our DFT code's match a calculation with all the electrons."}, "notes": ["Sites are numbered by element in the order of the structure's list, and are given only where an element's atoms differ by 0.05 e or more.", "A Bader charge is not an oxidation state: in a salt it's usually smaller, and in an alloy it also counts how the atoms share the space.", "Our own script averages the atoms' charges, and gives any maximum of the density on a bond between two like atoms of a non-metal or metalloid to those atoms.", "The values leave out spin–orbit coupling.", "The remaining notes are on the crystal's structure and ground state.", "Nearly all the compounds of Fr from which the hull is built are copies of like elements' compounds, so a missing competing phase is likelier than usual.", "The gap in r²SCAN+rVV10 is typically 20 to 30% too narrow, by our tests."], "values": {"mean_charges_e": {"Fr": 0.78, "Si": 0.95, "Te": -0.84}, "charges_of_unlike_sites_e": {"Te1": -0.72, "Te2": -0.92, "Te3": -0.87}, "mean_basin_volumes_Å3": {"Fr": 46.4, "Si": 16.4, "Te": 53.6}}, "structure": {"cell": {"a": 14.841, "b": 7.911, "c": 10.896, "beta": 122.09}, "sites": [["Fr", "4i", 0.0895, 0, 0.3627], ["Fr", "4i", 0.2955, 0, 0.173], ["Si", "4i", 0.3875, 0, 0.8188], ["Te", "4g", 0, 0.2618, 0], ["Te", "4i", 0.2055, 0, 0.7705], ["Te", "4i", 0.3997, 0, 0.6022]], "relaxed_in": "r²SCAN+rVV10", "starting_structure": "a guess, made by putting other elements into another crystal's structure, with its cell estimated from like compounds, by learned potentials and a fit to DFT's volumes"}, "ground_state": {"method": "r²SCAN+rVV10", "program": "our DFT code", "energy_above_hull_meV_per_atom": 0, "magnetic_order": "none"}, "run_times": {"this_property": ["Our DFT code, r²SCAN+rVV10 single point with Bader charges (12 atoms, 72 k-points): 24 s on 16 vCPUs (Intel Xeon)."]}}